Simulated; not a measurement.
{"series": "The (101) films of MoSi2 (C11b) with both faces ending in Si that, as cut, lies 0.99 Å above the next layer, of Mo, with H on the upper face", "what_changes": "the thickness", "about": "These values are gathered from the members' own records, and the series may have further members that aren't given here. A pair of members is compared in the methods that have both. The methods disagree on it if two put it in opposite orders, each by more than any stated margin, and it's otherwise too close to tell if one is within that margin. Signs are counted likewise. A percentage is null where the mean size is within the margin. Agreement between methods doesn't show that they're right.", "quantities": [{"quantity": "the ballistic conductance per area along [010], in 1/(fΩ m²)", "methods_and_checks": ["Plane-wave DFT in VASP, for perfect, free-standing cuts through the crystal, relaxed in r²SCAN, and scaled to each other method's lattice. The cover has one atom in each repeat of the bare film, or 7.4 per nm². It's perfectly ordered, so it changes the bands but scatters nothing. Its atoms lie 3.2 Å apart, in rows that are 4.2 Å apart and run at 0° to [010] and 69° to [1-1-1]. Sizes are nominal. The ballistic conductance counts the open channels at 300 K, and isn't a resistivity. It hasn't been checked against measurements."], "members": [{"member": "0.59 nm, of Mo2HSi4", "r²SCAN": 0.416, "PBEsol": 0.43, "RPBE": 0.406}, {"member": "1.19 nm, of Mo4HSi8", "r²SCAN": 0.308, "PBEsol": 0.343, "RPBE": 0.322}], "agreement": {"margin": 0.003, "all methods": {"on_each_member's_sign": {"agree": 2, "disagree": 0}, "on_each_pair's_order": {"agree": 1, "disagree": 0}}, "PBEsol against r²SCAN": {"on_each_member's_sign": {"agree": 2, "disagree": 0}, "on_each_pair's_order": {"agree": 1, "disagree": 0}, "mean_difference": 0.0245, "mean_absolute_difference_as_percent_of_the_mean_size": 6.8, "mean_absolute_difference_in_changes_between_members_as_percent_of_their_mean_size": 19.4}, "RPBE against r²SCAN": {"on_each_member's_sign": {"agree": 2, "disagree": 0}, "on_each_pair's_order": {"agree": 1, "disagree": 0}, "mean_difference": 0.002, "mean_absolute_difference_as_percent_of_the_mean_size": 3.3, "mean_absolute_difference_in_changes_between_members_as_percent_of_their_mean_size": 22.2}}}, {"quantity": "the ballistic conductance per area along [1-1-1], in 1/(fΩ m²)", "methods_and_checks": ["Plane-wave DFT in VASP, for perfect, free-standing cuts through the crystal, relaxed in r²SCAN, and scaled to each other method's lattice. The cover has one atom in each repeat of the bare film, or 7.4 per nm². It's perfectly ordered, so it changes the bands but scatters nothing. Its atoms lie 3.2 Å apart, in rows that are 4.2 Å apart and run at 0° to [010] and 69° to [1-1-1]. Sizes are nominal. The ballistic conductance counts the open channels at 300 K, and isn't a resistivity. It hasn't been checked against measurements."], "members": [{"member": "0.59 nm, of Mo2HSi4", "r²SCAN": 0.368, "PBEsol": 0.383, "RPBE": 0.362}, {"member": "1.19 nm, of Mo4HSi8", "r²SCAN": 0.277, "PBEsol": 0.298, "RPBE": 0.288}], "agreement": {"margin": 0.004, "all methods": {"on_each_member's_sign": {"agree": 2, "disagree": 0}, "on_each_pair's_order": {"agree": 1, "disagree": 0}}, "PBEsol against r²SCAN": {"on_each_member's_sign": {"agree": 2, "disagree": 0}, "on_each_pair's_order": {"agree": 1, "disagree": 0}, "mean_difference": 0.018, "mean_absolute_difference_as_percent_of_the_mean_size": 5.6, "mean_absolute_difference_in_changes_between_members_as_percent_of_their_mean_size": 6.6}, "RPBE against r²SCAN": {"on_each_member's_sign": {"agree": 2, "disagree": 0}, "on_each_pair's_order": {"agree": 1, "disagree": 0}, "mean_difference": 0.0025, "mean_absolute_difference_as_percent_of_the_mean_size": 2.6, "mean_absolute_difference_in_changes_between_members_as_percent_of_their_mean_size": 18.7}}}, {"quantity": "the adsorption energy over half a molecule, in eV", "methods_and_checks": ["Plane-wave DFT in VASP, for perfect, free-standing cuts through the crystal, relaxed in r²SCAN, and scaled to each other method's lattice. The cover has one atom in each repeat of the bare film, or 7.4 per nm². It's perfectly ordered, so it changes the bands but scatters nothing. Its atoms lie 3.2 Å apart, in rows that are 4.2 Å apart and run at 0° to [010] and 69° to [1-1-1]. Sizes are nominal. The ballistic conductance counts the open channels at 300 K, and isn't a resistivity. It hasn't been checked against measurements."], "members": [{"member": "0.59 nm, of Mo2HSi4", "r²SCAN": -0.59, "PBEsol": -0.66, "RPBE": -0.4}, {"member": "1.19 nm, of Mo4HSi8", "r²SCAN": -0.59, "PBEsol": -0.64, "RPBE": -0.39}], "agreement": {"margin": 0.03, "all methods": {"on_each_member's_sign": {"agree": 2, "disagree": 0}, "on_each_pair's_order": {"agree": 0, "disagree": 0, "too_close_to_tell": 1}}, "PBEsol against r²SCAN": {"on_each_member's_sign": {"agree": 2, "disagree": 0}, "on_each_pair's_order": {"agree": 0, "disagree": 0, "too_close_to_tell": 1}, "mean_difference": -0.06, "mean_absolute_difference_as_percent_of_the_mean_size": 10.2, "mean_absolute_difference_in_changes_between_members_as_percent_of_their_mean_size": null}, "RPBE against r²SCAN": {"on_each_member's_sign": {"agree": 2, "disagree": 0}, "on_each_pair's_order": {"agree": 0, "disagree": 0, "too_close_to_tell": 1}, "mean_difference": 0.195, "mean_absolute_difference_as_percent_of_the_mean_size": 33.1, "mean_absolute_difference_in_changes_between_members_as_percent_of_their_mean_size": null}}}]}